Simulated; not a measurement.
{"formula": "Rb4Be3O5", "space_group": "C2/c", "property": "orbital make-up of the electronic states", "method": {"name": "r²SCAN, with Löwdin's projections of the states", "program": "our DFT code", "known_error": "In our tests on 61 crystals, our DFT code and VASP agreed within 0.05 eV on a centre and 1 point on a share nine times in ten, but another choice of orbitals often changes a share by 10 to 60% of itself, and typically moves a centre by 0.1 eV, or by 0.3 for an early metal's d and 0.7 for a metal's p."}, "notes": ["Our DFT code projects the states on free atoms' orbitals, made orthogonal by Löwdin's method, and our own script averages over energy, so counts and shares are approximate.", "A shell's centre is the mean energy of the middle 80% of its filled states, over all its element's atoms, and its marks are the means around their 10% and 90% points. Its count includes its share of the bonds, so a formally empty shell has one too.", "What a shell has below the lowest energy that is counted, as in the 2s bands of N, O and F, is left out, so its count can be short.", "Energies are from the valence-band top, and states are counted down to −12 eV, or −17 for Rb 4p. A shell may have gaps between its marks, so its centre is a mean and needn't be a level. Weight in a distant band can pull a mark far out, and the centre too.", "The shares of the highest filled and the lowest empty state are means over any states that are degenerate with them. Those within 0.3 eV can differ, since a flatter band nearby can outweigh that state.", "These states are calculated without spin–orbit coupling, which would split Rb 4p.", "The remaining notes are on the crystal's structure and ground state.", "The gap in r²SCAN is typically 20 to 30% too narrow, by our tests."], "caution": "Some of these results are doubtful; see the notes after them.", "values": {"filled_shells": {"Rb 4p": {"electrons_per_atom": 5.9, "centre_eV": -10.02, "lower_mark_eV": -10.6, "upper_mark_eV": -9.5}, "O 2p": {"electrons_per_atom": 5.2, "centre_eV": -1.41, "lower_mark_eV": -3.3, "upper_mark_eV": -0.2}}, "shares_within_0.3_eV_of_the_valence_band_top_percent": {"O 2p": 95, "the rest": 5}, "shares_within_0.3_eV_of_the_conduction_band_bottom_percent": {"O 2p": 3, "the rest": 97}, "shares_of_the_highest_filled_state_percent": {"O 2p": 97, "the rest": 3}, "shares_of_the_lowest_empty_state_percent": {"O 2p": 1, "the rest": 99}}, "structure": {"cell": {"a": 10.828, "b": 7.266, "c": 11.297, "beta": 117.98}, "sites": [["Rb", "8f", 0.1646, 0.101, 0.0926], ["Rb", "8f", 0.1677, 0.4124, 0.574], ["Be", "4e", 0, 0.2323, 0.25], ["Be", "4e", 0, 0.5217, 0.25], ["Be", "4e", 0, 0.8117, 0.25], ["O", "4e", 0, 0.0225, 0.25], ["O", "8f", 0.0541, 0.3218, 0.8722], ["O", "8f", 0.117, 0.3626, 0.2571]], "relaxed_in": "r²SCAN", "starting_structure": "a guess, made by putting other elements into another crystal's structure, and relaxing or resizing it with learned potentials"}, "ground_state": {"method": "r²SCAN", "program": "our DFT code", "energy_above_hull_meV_per_atom": 0, "magnetic_order": "none"}, "notes_on_the_results": {"notes": ["The highest energy at which Rb 4p holds most of the states is −9.42 eV, and the next band begins 5.25 eV above that.", "The rest of the states lies in shells that aren't named, such as most elements' outer s, or in no orbital, as between the atoms. At the conduction-band bottom it is so large that the named shells are a poor description. Most metals' empty p shells aren't projected on, so their neighbours' counts and shares take in part of that weight."]}, "run_times": {"this_property": ["Our DFT code, r²SCAN single point with density of states (24 atoms, 5×5×5 k-mesh, 10×10×10 k-mesh for the density of states): 2.1 min on 16 vCPUs (Intel Xeon)."]}}